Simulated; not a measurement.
{"material": "Fm-3m Ag(111) on P-3m1 Bi₄GeTe₇(0001)", "family": "metals on semiconductors and insulators", "design": {"substrate": "Bi4GeTe7", "film": "Ag", "fit": 1}, "method": "Our DFT code. r²SCAN+rVV10 with PAW at 480 eV and a dipole correction, on two stoichiometric slabs that meet at one interface, in vacuum. A metal's slab is about 12 Å thick, and another's about 18 to 22 Å, or less in the densest crystals. The learned potential PET-MAD, with D3, thins the strained film, relaxes each slab's far face, and searches the placings of a few stored endings. It moves a magnetic metal, and some other magnets, only as a whole, and those thin as a usual metal does. For up to three pairs of endings, DFT then relaxes up to 6 Å on each side of the interface, with the rest of the film rigid, and the same atoms of each slab alone. The values are those of the pair with the highest work of separation less the cost of its two cuts, which is the potential's less what the bare slabs gain in DFT. Band edges are the unstrained bulk crystals' in HSE06, plus spin–orbit shifts from r²SCAN in VASP where an element is as heavy as Cu (in a magnet, only with Se, Br, Te or I). They are lined up by the atoms' potentials in each slab's middle, and followed to the interface along any field there. Where a metal's carriers enter r²SCAN's own bands, they are read just behind the relaxed atoms. The crystals were relaxed once beforehand in VASP's r²SCAN+rVV10, and PET-MAD ranked their faces.", "check_against_measurements": {"summary": "The barriers were compared with published measurements on 249 pairs, whatever face was measured and with a pair's two barriers related by its measured gap, and were 0.45 eV off for electrons and 0.53 for holes (root mean square), with the largest misses on wide gaps. Their differences between two substrates under one metal beat predicting none, though for electrons only narrowly without the gaps of over 5 eV, but those between two metals on one substrate didn't: they were 0.44 eV off against 0.38, though 70% of those measured at 0.2 eV or more had the right sign. The works were compared with those of 62 pairs, mostly from liquid drops on ceramics or glass and then raised by 28% (the median by which the solid metals' calculated surface energies exceed their liquids' measured surface tensions), and were 0.76 J/m² too high on average, most of all on nitrides, SiC and diamond, and their differences were worse than predicting none (1.04 against 0.54 J/m²). The dipole is unchecked. Where two metals' barriers were calculated to differ by 0.65 eV or more, the measured difference was typically a third of that, so a ranking of metals is the calculation's, and may not hold in real contacts. The 25 electron barriers that were calculated at 0.6 eV or less, with 1.5 eV or more for holes, were 0.5 eV too low on average. About a fifth of the library was added after this comparison: most of its magnets, ordered alloys and semimetals, every crystal of over 24 atoms, and those with Pr, Nd or a noble gas. Eleven electron barriers with those metals, seven of them Cr's, were then 0.77 eV off, or 0.43 without Cr on BN, which was 2.2 eV too low. Three more were stopped unfinished.", "properties": {"electron barrier": {"bar": "missed, with an error in a change of substrate of 0.63 eV, against a bar of 0.40 and 1.31 for predicting no change", "least_change_taken_as_resolved": "0.65 eV"}, "hole barrier": {"bar": "missed, with an error in a change of substrate of 0.80 eV, against a bar of 0.40 and 1.71 for predicting no change", "least_change_taken_as_resolved": "0.8 eV"}}, "failed": {"a barrier's change between two metals on one substrate": "an error of 0.44 eV, against a bar of 0.40 and 0.38 for predicting no change", "work of separation": "an error in a change of 1.04 J/m², against a bar of 0.45 and 0.54 for predicting no change"}}, "known_limit": "Against measurements of liquid metals on crystals with a gap, this method's works of separation did worse than predicting no change. They are those of ideal, clean faces, and can be many times the measured ones, above all on diamond, SiC and nitrides.", "no_result": "The band edges of bulk Bi₄GeTe₇ couldn't be calculated, so no DFT was run on the interface. The electrons did not reach self-consistency.", "run_times": ["structure search with the learned potential PET-MAD and D3 (93 atoms): 113 s on 16 vCPUs (AMD EPYC).", "r²SCAN+rVV10 potentials and edges of a bulk crystal in our DFT code (12 atoms): 7 s on 16 vCPUs (AMD EPYC).", "HSE06 band edges of a bulk crystal in our DFT code (12 atoms): 29 s on 16 vCPUs (AMD EPYC).", "a step, with no result: 416 s on 16 vCPUs (AMD EPYC)."]}